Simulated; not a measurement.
{"property": "nucleation of a metal on a surface: a small cluster, flat against heaped", "metal": "Zn", "atoms": 4, "substrate": "Ta(110)", "series": ["Zn clusters on Ta(110), by the number of atoms", "Clusters of 4 atoms on Ta(110), by the metal", "Clusters of 4 Zn atoms, by the substrate"], "slab": "The slab was cut from the bulk crystal, and its lowest 48 atoms are held. Its cell has 96 atoms.", "method": "Plane-wave PAW DFT, with a dipole correction, a 3×3 k-mesh and 0.15 eV of Gaussian smearing, from which the energies are extrapolated to none. r²SCAN+rVV10 (cutoff 450 eV) chose the structures. RPBE (420 eV) and PBEsol (420 eV) relaxed those again wherever they give a value, with no wider search. Each of these has its own lattice constant. In the DFT code each final energy had a search for lower electronic states with collinear spins, which doesn't try every magnetic order. There is no spin–orbit, zero-point or thermal term, and no vibrations were calculated. The free atom is in each method's lowest state, which needn't be the real atom's.", "search": "The learned potentials PET-MAD-S v1.6.0 and PET-OMat-S v1.0.0 (with D3) relaxed 200 random, grown and altered starts, and any that split or came within 4.3 Å of its periodic image was dropped. r²SCAN+rVV10 at 450 eV on a 2×2 k-mesh shifted off Γ began to relax 14 of their low structures, and went on with 7, of which 4 had the full settings. A potential also chose some of the relaxations' steps, but every structure here ends on DFT's own forces (at most 0.06 eV/Å, or 0.08 in the other relaxed methods).", "definitions": "A cluster is heaped if an atom sits on top of others, or stands over 1.2 Å above one and clearly further from the slab, so an upright one counts. Any other is called flat, and can be tilted, puckered or even three-dimensional. Either may be a saddle. One under which a bond of the slab has parted counts apart, as reacted. Reactions, alloying and defects weren't searched for. But for their difference, the energies are of the lower of flat and heaped, and a positive binding is a gain.", "known_errors": "This method missed our own marks against measurements. In r²SCAN+rVV10, dimers' binding on metals had a median error of 47% (0.09 eV; always guessing the measured median gives 34%), too strong in 6 of 14, with the right sign in 10 of 11 changes over 0.1 eV. Lone atoms' binding, nearly all on metals, had a median error of 26% (0.53 eV; always guessing the measured median gives 15%), too strong in 21 of 26, with the right sign in 48 of 62 changes over 0.1 eV. Whether the flat cluster of six is the lower gave the observed wetting in 50 of 59 pairs, and wrongly said 'wets' in 9 and 'does not wet' in 0, while guessing that metals alone are wetted gets 50. No nitride, silica or passivated face was among these. A search of twice the effort from another seed, on 25 random pairs of this sort, ended over 0.1 eV lower for 8 of 129 structures and as much higher for 1 (by at most 1.2 eV, or 11% of that one's binding against free atoms). It found 6 forms that the first hadn't, and missed 3. With a denser mesh (and a metal one layer thicker) or a wider sheet, the binding per atom of 12 clusters of four against free atoms moved by at most 0.09 eV (2%). Heaped less flat moved by at most 0.11 eV (10% of its mean size), but for one case whose new search missed the lowest heap, by 2.0 eV.", "energies_eV": {"heaped less flat, for the whole cluster (positive if flat is lower)": {"r²SCAN+rVV10": 1.07, "RPBE": 0.76, "PBEsol": 0.92}, "binding per atom, against lone adatoms": {"r²SCAN+rVV10": 0.09, "RPBE": 0.02, "PBEsol": 0.1}, "binding of the last atom, against a lone adatom": {"r²SCAN+rVV10": 0.14, "RPBE": 0.06, "PBEsol": 0.15}, "energy per atom over the bulk metal": {"r²SCAN+rVV10": -0.38, "RPBE": -0.46, "PBEsol": -0.31}, "binding per atom, against free atoms": {"r²SCAN+rVV10": 2.06, "RPBE": 1.2, "PBEsol": 1.9}, "binding against two clusters, of 2 and 2 atoms": {"r²SCAN+rVV10": 0.22, "RPBE": 0.13, "PBEsol": 0.2}}, "agreement_on_the_sign": {"heaped less flat, for the whole cluster (positive if flat is lower)": "all 3 methods agree", "binding per atom, against lone adatoms": "too close to tell, as a value is within 0.04 eV of zero"}, "structures_in_r²SCAN+rVV10": {"surface_cell_ang": [[11.41, -8.07], [7.61, 10.76]], "flat": {"shape": "a line", "raised_atoms": 0, "distances_between_neighbours_ang": [2.65, 2.7, 2.7], "each_atom's_nearest_in_the_slab_ang": ["Ta 2.66, Ta 2.69, Ta 2.75", "Ta 2.63, Ta 2.68, Ta 2.88", "Ta 2.63, Ta 2.68, Ta 2.88", "Ta 2.66, Ta 2.69, Ta 2.75"], "heights_over_the_clean_slab's_highest_atom_but_H_ang": [2.02, 2.02, 2.02, 2.02], "largest_move_of_a_slab_atom_but_H_ang": 0.14, "bader_charge_e": -1.04, "atoms'_Hirshfeld_moments_muB": [0.0, 0.0, 0.0, 0.0], "moment_of_the_cell_muB": 0.0, "work_function_eV": 4.51, "binding_within_the_cluster_lifted_off_and_frozen_eV": 0.31, "binding_of_that_frozen_cluster_to_the_slab_eV": 7.94, "distance_to_its_periodic_image_ang": 9.4, "atoms_from_its_middle_ang": ["Zn 1.03 -3.89 0.00", "Zn 0.27 -1.30 0.00", "Zn -0.27 1.30 0.00", "Zn -1.03 3.89 0.00"], "nearest_slab_atoms_ang": ["Ta 0.53 2.81 -1.99", "Ta -0.53 -2.81 -1.99", "Ta 0.50 -5.51 -2.04", "Ta -0.50 5.51 -2.04", "Ta 1.45 0.08 -1.96", "Ta -1.46 -0.08 -1.96", "Ta 2.42 -2.67 -1.95", "Ta -2.43 2.67 -1.95", "Ta 3.32 -5.39 -1.97", "Ta -3.33 5.39 -1.97"]}, "heaped": {"shape": "three-dimensional", "raised_atoms": 1, "distances_between_neighbours_ang": [2.47, 2.47, 2.53, 2.74, 2.74], "each_atom's_nearest_in_the_slab_ang": ["Ta 2.67, Ta 2.75, Ta 2.88", "Ta 2.68, Ta 2.68, Ta 2.86", "Ta 3.78", "Ta 2.67, Ta 2.75, Ta 2.88"], "heights_over_the_clean_slab's_highest_atom_but_H_ang": [2.1, 2.04, 3.72, 2.1], "largest_move_of_a_slab_atom_but_H_ang": 0.12, "bader_charge_e": -0.81, "atoms'_Hirshfeld_moments_muB": [0.0, 0.0, 0.0, 0.0], "moment_of_the_cell_muB": 0.0, "work_function_eV": 4.62, "binding_within_the_cluster_lifted_off_and_frozen_eV": 0.94, "binding_of_that_frozen_cluster_to_the_slab_eV": 6.24, "distance_to_its_periodic_image_ang": 9.4, "atoms_from_its_middle_ang": ["Zn 0.64 1.83 -0.39", "Zn 1.20 -0.85 -0.45", "Zn -0.34 0.24 1.23", "Zn -1.51 -1.22 -0.39"], "nearest_slab_atoms_ang": ["Ta 0.95 3.42 -2.52", "Ta -2.91 -2.03 -2.52", "Ta 0.02 -2.14 -2.49", "Ta 2.02 0.70 -2.49", "Ta 2.90 -2.05 -2.43", "Ta -1.03 0.73 -2.46"]}}, "lone_adatom": {"binding_against_the_free_atom_eV": {"r²SCAN+rVV10": 1.97, "RPBE": 1.18, "PBEsol": 1.79}, "in_r²SCAN+rVV10": {"each_atom's_nearest_in_the_slab_ang": ["Ta 2.67, Ta 2.67, Ta 2.83"], "heights_over_the_clean_slab's_highest_atom_but_H_ang": [2.01], "largest_move_of_a_slab_atom_but_H_ang": 0.08, "bader_charge_e": -0.22, "atoms'_Hirshfeld_moments_muB": [0.0], "moment_of_the_cell_muB": 0.0, "work_function_eV": 4.81}}, "free_atom's_unpaired_electrons": {"r²SCAN+rVV10": 0.0, "RPBE": 0.0, "PBEsol": 0.0}, "bulk_metal_cohesive_energy_eV": {"r²SCAN+rVV10": 1.69, "RPBE": 0.74, "PBEsol": 1.58}, "clean_slab_in_r²SCAN+rVV10": {"work_function_eV": 4.99}, "other_runs": "Those of the lone adatom, the clean slab and the other references are in this pair's record of two atoms, and each smaller cluster's in its own.", "run_times": ["search for a cluster's structures on the learned potential PET-MAD-S v1.6.0 (100 atoms): 438 s on 8 vCPUs (AMD EPYC).", "search for a cluster's structures on the learned potential PET-OMat-S v1.0.0 (100 atoms): 287 s on 8 vCPUs (AMD EPYC).", "r²SCAN+rVV10 points of a first look at a cluster (first steps chosen on PET-MAD-S v1.6.0, corrected to them), in the DFT code, 7 runs (100 atoms): 519 to 837 s each on 8 vCPUs (AMD EPYC 9755, Intel Xeon).", "r²SCAN+rVV10 points of a first look at a cluster (first steps chosen on PET-OMat-S v1.0.0, corrected to them), in the DFT code, 7 runs (100 atoms): 373 to 833 s each on 8 vCPUs (Intel Xeon).", "r²SCAN+rVV10 points that relax a cluster (first steps chosen on PET-MAD-S v1.6.0, corrected to them), in the DFT code (100 atoms): 556 s on 8 vCPUs (AMD EPYC 9755).", "r²SCAN+rVV10 points that relax a cluster (first steps chosen on PET-OMat-S v1.0.0, corrected to them), in the DFT code (100 atoms): 2,241 s on 8 vCPUs (AMD EPYC 9755).", "r²SCAN+rVV10 points that relax a cluster, with the search for lower states (first steps chosen on PET-OMat-S v1.0.0, corrected to them), in the DFT code, 2 runs (100 atoms): 2,361 to 2,875 s each on 32 vCPUs (AMD EPYC 9755).", "r²SCAN+rVV10 points that relax a cluster, with the search for lower states (first steps chosen on PET-MAD-S v1.6.0, corrected to them), in the DFT code, 2 runs (100 atoms): 1,887 to 2,477 s each on 32 vCPUs (AMD EPYC 9755, Intel Xeon).", "RPBE points that relax a cluster, with the search for lower states (first steps chosen on PET-OMat-S v1.0.0, corrected to them), in the DFT code (100 atoms): 564 s on 32 vCPUs (AMD EPYC).", "PBEsol points that relax a cluster, with the search for lower states (first steps chosen on PET-OMat-S v1.0.0, corrected to them), in the DFT code (100 atoms): 734 s on 32 vCPUs (AMD EPYC 9755).", "r²SCAN+rVV10 single points of a cluster lifted off its slab, with the search for lower states, in the DFT code, 2 runs (4 atoms): 41 to 61 s each on 8 vCPUs (AMD EPYC 9755).", "RPBE points that relax a cluster, with the search for lower states (first steps chosen on PET-MAD-S v1.6.0, corrected to them), in the DFT code (100 atoms): 1,298 s on 32 vCPUs (AMD EPYC 9755).", "PBEsol points that relax a cluster, with the search for lower states (first steps chosen on PET-MAD-S v1.6.0, corrected to them), in the DFT code (100 atoms): 792 s on 32 vCPUs (AMD EPYC 9755)."]}